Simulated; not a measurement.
{"series": "Reactions of HfH(CH3O)3 in the gas: exchange at Hf–CH3O", "what_changes": "the other molecule", "about": "These values are gathered from the members' own records, and the series may have further members that aren't given here. A pair of members is compared in the methods that have both. The methods disagree on it if two put it in opposite orders, each by more than any stated margin, and it's otherwise too close to tell if one is within that margin. Signs are counted likewise. A percentage is null where the mean size is within the margin. Agreement between methods doesn't show that they're right.", "quantities": [{"quantity": "the reaction's enthalpy at 298 K, in kJ/mol", "methods_and_checks": ["Single points in def2-TZVPD in PySCF, on ωB97X-D3(BJ) structures (or in a few cases ωB97X-V's) that the learned potential OrbMol-v2 proposed, with harmonic thermal terms. Each is one reaction of free molecules in the gas, which was listed by rule, and the pair may react faster in another way. Against measurements on small molecules, ωB97M-V missed three of our five marks. Its reaction enthalpies are off by 7 kJ/mol on average (8%) in 27 cases with no transition metal, which passed, and by 20 (24%) in 14 with one, which missed. Its 16 rates of abstraction are off threefold on average, which passed. Its 12 other rates are off twentyfold, and their changes between like cases by 106%, which missed. The worst are its only two of transition metals: Ti(NMe2)4 with NH3 is ten million times too slow, for no known reason, and Fe(CO)4 with H2, which changes spin, 20,000 times too fast. Its 20 activation energies are off by 7 kJ/mol (42%), which missed. In that order CCSD(T), which lacks that Ti case, is off by 6%, 16%, elevenfold, eightfold and 21%. Four more cases have no calculated rate. Nearly all the rates are of silanes and germanes, and none is of Mo, W, Ru, Rh or Ir, nor of an exchange between centres, a silylation, an addition to an oxo or a transfer of O."], "members": [{"member": "HfH(CH3O)3 + AlH3 → HfH2(CH3O)2 + AlH2(CH3O)", "note": "Its own record has doubts.", "ωB97M-V": 44.4, "PW6B95-D3(BJ)": 48.2, "PBE0-D3(BJ)": 48.4, "r²SCAN-D4": 47.6}, {"member": "HfH(CH3O)3 + BH3 → HfH2(CH3O)2 + BH2OCH3", "note": "Its own record has doubts.", "ωB97M-V": 25.9, "PW6B95-D3(BJ)": 26.1, "PBE0-D3(BJ)": 25.5, "r²SCAN-D4": 30.2}, {"member": "HfH(CH3O)3 + H2 → HfH2(CH3O)2 + CH3OH", "ωB97M-V": 173.5, "PW6B95-D3(BJ)": 178.4, "PBE0-D3(BJ)": 171.3, "r²SCAN-D4": 184.6}, {"member": "HfH(CH3O)3 + SiH4 → HfH2(CH3O)2 + SiH3OCH3", "ωB97M-V": 97.7, "PW6B95-D3(BJ)": 103.5, "PBE0-D3(BJ)": 103.0, "r²SCAN-D4": 105.5}], "agreement": {"margin": 4.0, "all methods": {"on_each_member's_sign": {"agree": 4, "disagree": 0}, "on_each_pair's_order": {"agree": 6, "disagree": 0}}, "PW6B95-D3(BJ) against ωB97M-V": {"on_each_member's_sign": {"agree": 4, "disagree": 0}, "on_each_pair's_order": {"agree": 6, "disagree": 0}, "mean_difference": 3.68, "mean_absolute_difference_as_percent_of_the_mean_size": 4.3, "mean_absolute_difference_in_changes_between_members_as_percent_of_their_mean_size": 3.6}, "PBE0-D3(BJ) against ωB97M-V": {"on_each_member's_sign": {"agree": 4, "disagree": 0}, "on_each_pair's_order": {"agree": 6, "disagree": 0}, "mean_difference": 1.68, "mean_absolute_difference_as_percent_of_the_mean_size": 3.5, "mean_absolute_difference_in_changes_between_members_as_percent_of_their_mean_size": 5.4}, "r²SCAN-D4 against ωB97M-V": {"on_each_member's_sign": {"agree": 4, "disagree": 0}, "on_each_pair's_order": {"agree": 6, "disagree": 0}, "mean_difference": 6.6, "mean_absolute_difference_as_percent_of_the_mean_size": 7.7, "mean_absolute_difference_in_changes_between_members_as_percent_of_their_mean_size": 5.5}}}, {"quantity": "the enthalpy of the fastest path's highest saddle over the free reactants at 298 K, in kJ/mol", "methods_and_checks": ["Single points in def2-TZVPD in PySCF, on ωB97X-D3(BJ) structures (or in a few cases ωB97X-V's) that the learned potential OrbMol-v2 proposed, with harmonic thermal terms. Each is one reaction of free molecules in the gas, which was listed by rule, and the pair may react faster in another way. Against measurements on small molecules, ωB97M-V missed three of our five marks. Its reaction enthalpies are off by 7 kJ/mol on average (8%) in 27 cases with no transition metal, which passed, and by 20 (24%) in 14 with one, which missed. Its 16 rates of abstraction are off threefold on average, which passed. Its 12 other rates are off twentyfold, and their changes between like cases by 106%, which missed. The worst are its only two of transition metals: Ti(NMe2)4 with NH3 is ten million times too slow, for no known reason, and Fe(CO)4 with H2, which changes spin, 20,000 times too fast. Its 20 activation energies are off by 7 kJ/mol (42%), which missed. In that order CCSD(T), which lacks that Ti case, is off by 6%, 16%, elevenfold, eightfold and 21%. Four more cases have no calculated rate. Nearly all the rates are of silanes and germanes, and none is of Mo, W, Ru, Rh or Ir, nor of an exchange between centres, a silylation, an addition to an oxo or a transfer of O."], "members": [{"member": "HfH(CH3O)3 + AlH3 → HfH2(CH3O)2 + AlH2(CH3O)", "note": "Its own record has doubts.", "ωB97M-V": -49.2, "PW6B95-D3(BJ)": -60.7, "PBE0-D3(BJ)": -58.1, "r²SCAN-D4": -59.3}, {"member": "HfH(CH3O)3 + H2 → HfH2(CH3O)2 + CH3OH", "ωB97M-V": 133.6, "PW6B95-D3(BJ)": 137.3, "PBE0-D3(BJ)": 122.8, "r²SCAN-D4": 124.3}, {"member": "HfH(CH3O)3 + SiH4 → HfH2(CH3O)2 + SiH3OCH3", "ωB97M-V": 45.8, "PW6B95-D3(BJ)": 44.8, "PBE0-D3(BJ)": 43.3, "r²SCAN-D4": 44.7}], "agreement": {"margin": 4.0, "all methods": {"on_each_member's_sign": {"agree": 3, "disagree": 0}, "on_each_pair's_order": {"agree": 3, "disagree": 0}}, "PW6B95-D3(BJ) against ωB97M-V": {"on_each_member's_sign": {"agree": 3, "disagree": 0}, "on_each_pair's_order": {"agree": 3, "disagree": 0}, "mean_difference": -2.93, "mean_absolute_difference_as_percent_of_the_mean_size": 7.1, "mean_absolute_difference_in_changes_between_members_as_percent_of_their_mean_size": 8.3}, "PBE0-D3(BJ) against ωB97M-V": {"on_each_member's_sign": {"agree": 3, "disagree": 0}, "on_each_pair's_order": {"agree": 3, "disagree": 0}, "mean_difference": -7.4, "mean_absolute_difference_as_percent_of_the_mean_size": 9.7, "mean_absolute_difference_in_changes_between_members_as_percent_of_their_mean_size": 4.5}, "r²SCAN-D4 against ωB97M-V": {"on_each_member's_sign": {"agree": 3, "disagree": 0}, "on_each_pair's_order": {"agree": 3, "disagree": 0}, "mean_difference": -6.83, "mean_absolute_difference_as_percent_of_the_mean_size": 9.0, "mean_absolute_difference_in_changes_between_members_as_percent_of_their_mean_size": 4.9}}}]}